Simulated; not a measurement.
{"film": "amorphous Ga–Zn oxide (Ga:Zn = 1:5)", "defect": "one F in place of an O", "series": "F atoms in place of O in amorphous Ga–Zn oxide (Ga:Zn = 1:5), from site to site", "method": "Plane-wave PAW DFT in our DFT code, at the one k-point (¼, ¼, ¼) and at the film's own fixed lattice. r²SCAN found the structures, with the middle of a smooth cutoff at 330 eV in the searches and then at 540 eV. HSE06, DD-PBE0 and HISS are single points at those structures, at 510 eV. DD-PBE0 has 1/ε∞ = 0.288 of exact exchange, by the film's calculated ε∞, and HISS is a double range-separated hybrid. An even number of electrons was relaxed without spin, and then tested for a lower magnetic state in r²SCAN, but not in the hybrids. \"HSE06, relaxed\" is no single point, but has each structure converged again in HSE06. At each charge DFT relaxed starting structures about the site. Where a first round of those gave a form of the wanted sort, with an even number of electrons, a learned potential proposed more. The lowest form of that sort was taken, which needn't be the lowest in the cell. Where hops were searched, it then settled, step by step, into any lower minimum that it reaches with its charge kept, either over less than 0.2 eV or, if that minimum is no hop away, by a way no higher than its lowest hop. The film wasn't annealed about it. At +1 it's the ion F⁻ at the chosen O's site, or within 2.5 Å of it. At −1, r²SCAN searched for a form that traps two further electrons on metals, of which one lies within 4.2 Å of that site or of the ion. Where there is none, or the level (+1/−1) lies over the conduction edge, it's a shallow donor as far as this search shows, and any such trap is at most metastable. Its starts had the ion at or beside its site, so that form and level are for an ion that has had no time to diffuse away. Parting into a neutral vacancy and a distant ion is often lower, and is estimated apart, where both were calculated. That adds the vacancy's formation energy to that of the added ion that is its cell's lowest in r²SCAN, with no interaction or barrier. Charge 0 wasn't searched, since all three traps of one electron that we tested gave it to the band in a larger cell. A hop moves the defect by over 1.5 Å, or changes which anions are bonded to each other. It keeps its charge all the way, and in r²SCAN has a barrier back of at least 0.15 eV. Ways on which the charge leaves for a band weren't aimed at, and don't count. A move of under 2.5 Å counts only if the ion both loses a metal and gains one. Changing places with an O was hardly searched. A hop may only cross the void that it's in, and leaving that can take several times as much, so the lowest doesn't show how mobile it is. Its hops were aimed at places between the film's atoms. Most leave its own site vacant, though an O may move in. Those by way of a second vacancy, which may be far lower, weren't searched. A hop's barrier is r²SCAN's highest saddle over the start, with no zero-point energy or correction for images. Where it has several, those within 0.1 eV of that one were tested too, and some lower ones, as where its prefactor is large. Its rate adds the waiting time over any of them that lengthens the wait by a quarter or more in some method. An untested one may still be the slowest. A rate is along that one way, and counts no time in any minimum but the start. A hop's end may fall further. A single hop may be undone, so these aren't the activation energies of diffusion. Climbing-image nudged elastic bands (NEBs) ran towards the likeliest neighbouring minima. A saddle was sought at each hump, and any that converged was relaxed down both sides, until saddles, or NEBs with no hump, joined the two ends, or a few rounds had run. The lowest hops found are given, with each sort of end in turn. Rates are from harmonic transition-state theory with quantum modes and no thermal expansion, times Skodje and Truhlar's tunnelling factor for a parabolic barrier. A prefactor is one saddle's rate divided by exp(−barrier/kT), so it includes the zero-point energy, which the barrier leaves out. Every method's rate has r²SCAN's prefactor, in which any other mode within 15 cm⁻¹ of zero counts as 15. The modes are the whole cell's, at the lower cutoff. Structures and charges are r²SCAN's. A way that was still unjoined after a few rounds of NEBs was dropped, unless those put it under every joined hop, in which case more were run. In, Ga and Zn count as bonded to O, F or N within 2.65, 2.35 and 2.5 Å, and to Cl within 0.35 more. Two anions are bonded within 2.1 Å, or 2.3 with Cl. A metal's count of O leaves out an added O₂. Its bond to O is broken or made if it passes that length by 0.15 Å on both sides.", "film's_making": "The film is modelled by 7 cubic, periodic and stoichiometric cells of 150 atoms, with no surface and no hydrogen of their own. A learned potential cooled each from a melt, at 30 K/ps from 1,900 to 700 K, at no pressure. Most compositions were cooled more slowly, but those like this one then tend to crystallise. 1 more of this film's cells was dropped for beginning to crystallise. r²SCAN relaxed the cells to zero pressure, though a cube keeps a shear stress of about 1 GPa, and aged them: it put a vacancy (neutral, and +2) or a proton at each O, or a hydride beside each metal atom, relaxed, undid that and relaxed again, and kept any form that was over 0.04 eV lower with no O–O or metal–metal bond. A wider search can still find lower ones. A sputtered or ALD film isn't made so, and its structure may differ.", "known_errors": "At 14 sites of seven such defects in two compositions, r²SCAN's search was repeated with about twice the starts and paths. Two, of F and Cl in an O's place, found lower starts and hadn't ended. Of the others' 14 lowest barriers, eight stayed within 0.05 eV, and six fell, by 3 to 23%, so a lower hop is often missed. Converged again in cells four times as large, in r²SCAN at the lower cutoff, 13 barriers moved by 0.06 eV (root mean square; 4% of their mean), and one of them by about 20%. Another, which moves 26 atoms, didn't converge there. At the same structures, 94 r²SCAN barriers, none of them O₂'s, differed in VASP by 0.05 eV (root mean square; 4% of their mean), and the oxide ion's by 9%. Against the RPA at the same structures, 131 barriers of F, Cl, N₂ and the oxide ion differed by 8% in r²SCAN, 4% in HSE06, 5% in DD-PBE0 and 14% in HISS (root mean squares, over their mean of 1.3 eV). These defects' prefactors weren't tested, and nor was the harmonic approximation.", "lab_check": "We know of no measured barrier or rate that is surely this defect's, so these values are unchecked.", "cell": {"atoms": "Ga12 Zn60 O78", "side_Å": 12.41, "film's_density_g/cm³": 5.27}, "site": "cell 3, site 119 (GaZn2), an O that was chosen at random, apart from its cell's others", "charges": [{"charge": "+1", "start": {"it_is": "a fluoride ion", "its_anions": [{"atom": "F", "its_metals_(and_how_many_O_each_has)": "Ga at 1.88 Å (3 O), Zn at 2.03 Å (3 O), Zn at 2.41 Å (3 O)", "Bader_charge_e": -0.79}]}, "search": "18 relaxations at neighbouring places, 13 NEBs and 14 saddles, some of which may be the same", "hops": [{"hop": "F moves to another place", "its_move_Å": 2.57, "its_metals": {"kept": "Zn", "lost": "GaZn", "gained": "Ga"}, "from_its_site_at_the_start_and_the_end_Å": [0.1, 2.6], "an_O_ends_within_1_Å_of_where_it_was": true, "saddles_on_the_way": 4, "film's_change": {"furthest_move": "O by 2.61 Å", "move_over_0.5_Å": "6 O, 1 F, 8 Zn and 1 Ga", "bonds_broken": "1 Ga–O and 10 Zn–O", "bonds_made": "2 Ga–O and 9 Zn–O"}, "saddle": {"its_unstable_mode_moves_most": "O", "its_anions": [{"atom": "F", "its_metals_(and_how_many_O_each_has)": "Ga at 1.94 Å (4 O), Zn at 1.98 Å (3 O)", "Bader_charge_e": -0.78}], "moving_O's_metals": "Ga at 1.85 Å (4 O), Zn at 1.91 Å (4 O), Zn at 1.98 Å (3 O)", "atoms_within_3.5_Å_of_the_moving_O_xyz": "O 0.00 0.00 0.00; Ga -0.94 -0.80 -1.37; Zn 1.23 -0.67 1.30; Zn 1.24 1.33 -0.80; F 0.39 -2.22 -1.24; O -1.95 0.76 -1.69; O 2.28 1.38 0.81; O 0.86 0.37 2.86; Zn -0.81 1.32 2.67; O 0.93 1.58 -2.60; Zn -2.87 1.53 -0.06; O -2.47 -1.92 -1.23", "imaginary_wavenumber_cm⁻¹": 54}, "end": {"it_is": "a fluoride ion", "its_anions": [{"atom": "F", "its_metals_(and_how_many_O_each_has)": "Ga at 1.94 Å (4 O), Zn at 1.99 Å (3 O)", "Bader_charge_e": -0.79}]}, "end_over_the_start_eV": {"r²SCAN": 1.25, "HSE06": 1.32, "DD-PBE0": 1.39, "HISS": 1.58, "HSE06, relaxed": 1.32}, "barrier_eV": {"r²SCAN": 1.68, "HSE06": 1.77, "DD-PBE0": 1.9, "HISS": 2.28, "HSE06, relaxed": 1.77}, "barrier's_range_across_methods": {"eV": 0.59, "percent_of_their_mean": 32}, "zero-point_change_eV": -0.15, "other_saddles_that_slow_it": [{"over_r²SCAN's_highest_eV": {"r²SCAN": -0.03, "HSE06": -0.03, "DD-PBE0": -0.04, "HISS": -0.08}, "imaginary_wavenumber_cm⁻¹": 45, "zero-point_change_eV": -0.16, "prefactor_THz": {"100 °C": 10000.0, "250 °C": 5600.0, "400 °C": 4200.0}}], "rates": {"100 °C": {"prefactor_THz": 4700.0, "log10_of_the_rate_per_second": {"r²SCAN": -7.1, "HSE06": -8.3, "DD-PBE0": -10.1, "HISS": -15.1, "HSE06, relaxed": -8.3}, "range_in_decades": 7.9}, "250 °C": {"prefactor_THz": 2500.0, "log10_of_the_rate_per_second": {"r²SCAN": -0.9, "HSE06": -1.7, "DD-PBE0": -3.0, "HISS": -6.6, "HSE06, relaxed": -1.8}, "range_in_decades": 5.6}, "400 °C": {"prefactor_THz": 1900.0, "log10_of_the_rate_per_second": {"r²SCAN": 2.6, "HSE06": 1.9, "DD-PBE0": 0.9, "HISS": -1.8, "HSE06, relaxed": 1.9}, "range_in_decades": 4.4}}, "notes": ["Its prefactor is unusually large, as the modes are much softer at the saddle. The harmonic rate may be too high.", "Its rates count the other saddle given too, while the barrier and the prefactor beside them are those of r²SCAN's highest alone. A height over it is from single points at both saddles, as the search left them, with spin tested only at a narrow gap. Relaxed HSE06 takes HSE06's.", "Much of the cell rearranges on the way, so its barrier and prefactor may depend strongly on the cell's size."]}], "barriers_of_the_other_hops_that_were_found,_in_r²SCAN_at_the_lower_cutoff_eV": [2.0, 2.31]}], "note_on_the_runs": "A run of rough relaxations has up to four, with the time of all and the steps of the longest.", "run_times": ["rough r²SCAN relaxations of a search, in our DFT code, 5 runs (150 atoms): 476 to 1,101 s each on 4 vCPUs (AMD EPYC, Intel Xeon).", "rough r²SCAN bands, with their saddles and descents, in our DFT code, 13 runs (150 atoms): 137 to 3,270 s each on 4 vCPUs (AMD EPYC, Intel Xeon).", "r²SCAN saddle search and single point, in our DFT code (150 atoms): 269 s on 8 vCPUs (Intel Xeon).", "single points in HSE06, DD-PBE0, HISS, with the search for lower states, in our DFT code, 2 runs (150 atoms): 40 to 64 s each on one H100.", "HSE06 saddle search and single point, in our DFT code (150 atoms): 29 s on one H100.", "r²SCAN relaxation and single point, in our DFT code (150 atoms): 234 s on 8 vCPUs (Intel Xeon).", "HSE06 relaxation and single point, in our DFT code (150 atoms): 23 s on one H100.", "the whole cell's rough r²SCAN force constants, by finite differences, in our DFT code, 3 runs (150 atoms): 159 to 174 s each on one H100.", "single points in r²SCAN, HSE06, DD-PBE0, HISS, with the search for lower states, in our DFT code, 2 runs (150 atoms): 54 to 64 s each on one H100."]}